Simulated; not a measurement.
{"material": "amorphous Si₃₉La₃₆Sc₂₅ oxynitride with 30% N", "family": "silicate, aluminate and oxynitride glasses", "design": {"Al": 0, "Mg": 0, "Sr": 0, "La": 36, "Y": 0, "Sc": 25, "Ta": 0, "Ti": 0, "nitrogen": 30}, "nominal_atomic_percent": {"Si": 15.76, "La": 14.55, "Sc": 10.11, "O": 41.7, "N": 17.87}, "method": "One small cell of this glass, which a learned potential quenched from the melt. r²SCAN in the DFT code relaxed the atoms without spin, in a cell whose volume the potential had set, and HSE06 was run on the result. A gap lies between a cell's highest filled and lowest empty levels at Γ, so tail and defect states count. The formation energy is from the elements' crystals and O₂ and N₂ molecules, with no correction. The quench is many orders of magnitude faster than any real melt's, and the glass has no hydrogen or pores, so a deposited film may be denser or lighter. This composition may crystallise, unmix or lose nitrogen when it is really melted.", "check_against_measurements": "None of these values has been checked against measurements.", "atoms_in_the_cell": {"La": 11, "N": 15, "O": 34, "Sc": 8, "Si": 14}, "shows_crystalline_order": false, "formation_energy_ev_per_atom": -2.765, "r2scan_gap_ev": 2.856, "hse06_gap_ev": 3.729, "relaxation": {"converged": true, "steps": 11, "energy_change_ev": -0.221, "largest_force_left_ev_per_angstrom": 0.025}, "structure_from_the_learned_potential": {"cubic_cell_side_angstrom": 10.443, "positions_angstrom": {"La": [[7.314, 8.721, 0.068], [1.603, 4.277, 9.648], [9.854, 5.729, 2.309], [6.887, 3.854, 6.221], [2.232, 6.798, 6.849], [10.242, 2.589, 6.552], [10.368, 9.74, 4.698], [3.235, 6.799, 2.985], [8.195, 2.84, 0.051], [5.889, 8.226, 6.476], [6.866, 0.512, 3.825]], "N": [[8.81, 4.243, 4.809], [0.822, 3.54, 3.729], [0.676, 4.871, 6.448], [5.205, 5.223, 3.262], [8.85, 7.311, 8.978], [1.868, 5.33, 1.632], [2.519, 8.577, 1.026], [6.113, 9.922, 8.167], [3.746, 0.882, 8.608], [9.318, 1.451, 4.3], [7.289, 6.751, 1.992], [3.106, 4.891, 4.964], [4.44, 9.335, 2.889], [3.398, 3.074, 2.814], [1.291, 6.86, 9.132]], "O": [[10.253, 7.865, 0.748], [9.084, 7.524, 3.907], [8.503, 10.403, 9.155], [0.439, 0.124, 6.991], [0.616, 10.173, 1.984], [4.751, 0.089, 5.373], [8.226, 9.651, 6.669], [7.702, 6.282, 6.671], [3.959, 3.339, 10.025], [5.089, 2.96, 4.925], [3.521, 8.216, 5.18], [0.104, 7.901, 6.411], [2.309, 0.057, 4.277], [3.629, 5.702, 8.684], [3.74, 8.58, 8.272], [2.111, 2.192, 6.848], [6.015, 1.946, 9.929], [5.012, 3.036, 7.644], [6.297, 4.353, 0.868], [6.535, 1.728, 2.098], [7.853, 9.345, 2.323], [9.876, 5.28, 10.395], [0.259, 2.45, 8.931], [3.513, 0.8, 1.239], [6.685, 8.401, 4.378], [0.93, 6.236, 4.251], [4.812, 6.408, 0.788], [7.703, 1.801, 7.283], [6.248, 6.934, 8.789], [4.854, 9.388, 0.033], [0.792, 9.794, 9.686], [7.389, 4.677, 8.703], [9.034, 3.417, 2.163], [1.34, 2.689, 1.219]], "Sc": [[9.582, 6.202, 5.602], [4.946, 2.547, 1.363], [9.888, 9.069, 7.975], [5.302, 5.114, 9.548], [1.984, 1.204, 2.49], [3.903, 1.825, 6.332], [3.198, 7.336, 9.878], [1.537, 0.91, 8.49]], "Si": [[1.902, 3.802, 2.3], [10.23, 6.788, 9.832], [4.593, 9.868, 8.84], [7.577, 0.243, 7.804], [3.831, 9.643, 1.365], [5.968, 5.681, 1.842], [7.684, 6.264, 8.328], [7.654, 7.926, 3.165], [9.473, 3.063, 3.716], [4.699, 2.235, 9.033], [4.226, 4.047, 3.995], [0.924, 9.151, 0.755], [3.733, 9.659, 4.393], [1.421, 4.739, 4.896]]}}, "structure_relaxed_by_dft": {"cubic_cell_side_angstrom": 10.443, "positions_angstrom": {"La": [[7.307, 8.719, 0.075], [1.645, 4.285, 9.668], [9.888, 5.731, 2.339], [6.898, 3.888, 6.183], [2.225, 6.823, 6.868], [10.234, 2.589, 6.572], [10.354, 9.713, 4.712], [3.242, 6.834, 3.023], [8.194, 2.915, 0.089], [5.874, 8.215, 6.493], [6.859, 0.492, 3.832]], "N": [[8.801, 4.205, 4.805], [0.824, 3.622, 3.683], [0.676, 4.918, 6.423], [5.212, 5.272, 3.284], [8.856, 7.302, 8.991], [1.914, 5.351, 1.579], [2.524, 8.571, 1.015], [6.1, 9.908, 8.156], [3.758, 0.896, 8.62], [9.423, 1.424, 4.268], [7.296, 6.757, 1.969], [3.102, 4.954, 4.913], [4.437, 9.312, 2.892], [3.43, 3.091, 2.811], [1.297, 6.811, 9.146]], "O": [[10.268, 7.828, 0.754], [9.078, 7.524, 3.902], [8.501, 10.4, 9.115], [0.4, 0.142, 7.02], [0.569, 10.161, 1.919], [4.726, 0.118, 5.358], [8.192, 9.636, 6.642], [7.712, 6.269, 6.683], [3.982, 3.33, 10.028], [5.094, 2.986, 4.943], [3.487, 8.253, 5.199], [0.079, 7.904, 6.445], [2.283, 0.054, 4.227], [3.659, 5.691, 8.678], [3.754, 8.57, 8.338], [2.129, 2.151, 6.832], [6.048, 1.932, 9.918], [5.031, 3.052, 7.656], [6.299, 4.341, 0.885], [6.489, 1.709, 2.116], [7.852, 9.333, 2.349], [9.862, 5.246, 10.402], [0.285, 2.444, 8.922], [3.417, 0.796, 1.275], [6.669, 8.339, 4.398], [0.92, 6.285, 4.246], [4.831, 6.378, 0.756], [7.705, 1.777, 7.211], [6.252, 6.908, 8.776], [4.872, 9.453, 0.073], [0.775, 9.763, 9.651], [7.436, 4.664, 8.71], [9.027, 3.4, 2.163], [1.359, 2.708, 1.214]], "Sc": [[9.59, 6.211, 5.612], [4.884, 2.468, 1.37], [9.884, 9.097, 7.982], [5.313, 5.095, 9.546], [1.82, 1.211, 2.484], [3.929, 1.84, 6.345], [3.209, 7.277, 9.921], [1.536, 0.923, 8.499]], "Si": [[1.955, 3.829, 2.278], [10.228, 6.755, 9.847], [4.589, 9.881, 8.876], [7.565, 0.243, 7.777], [3.809, 9.656, 1.386], [5.983, 5.676, 1.845], [7.695, 6.255, 8.339], [7.642, 7.908, 3.172], [9.5, 3.043, 3.711], [4.729, 2.24, 9.033], [4.237, 4.066, 3.996], [0.93, 9.121, 0.718], [3.715, 9.68, 4.382], [1.422, 4.785, 4.88]]}}, "run_times": ["a learned potential's quench at 7 K/ps in LAMMPS, 4 melts to a run, 4 runs (401 to 403 atoms): 4,331 to 4,398 s each on 4 vCPUs (AMD EPYC).", "a learned potential's quench of 6 small cells in LAMMPS (79 atoms): 200 s on 4 vCPUs (AMD EPYC).", "r²SCAN relaxation, 6 runs (79 to 82 atoms): 32 to 93 s each on 16 vCPUs (AMD EPYC).", "r²SCAN single point, 6 runs (79 to 82 atoms): 8 to 11 s each on 16 vCPUs (AMD EPYC).", "HSE06 single point, 6 runs (79 to 82 atoms): 17 to 35 s each on 16 vCPUs (AMD EPYC, Intel Xeon)."]}